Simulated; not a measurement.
{"series": "Thermal ALD from Mo(CO)6 and SiH3Cl", "what_changes": "the film or its face", "about": "These values are gathered from the members' own records, and the series may have further members that aren't given here. A pair of members is compared in the methods that have both. The methods disagree on it if two put it in opposite orders, each by more than any stated margin, and it's otherwise too close to tell if one is within that margin. Signs are counted likewise. A percentage is null where the mean size is within the margin. Agreement between methods doesn't show that they're right.", "quantities": [{"quantity": "the lowest temperature at which the precursor by itself goes on depositing its metal, or a carbide, nitride, oxide or phosphide of it, in K", "methods_and_checks": ["Our own mean-field simulations of thermal ALD on one face of the film, every 25 °C from 50 to 650 °C, with rate constants from plane-wave DFT: rev-vdW-DF2's structures and vibrations, and each functional's single points. Doses are 10 Pa of the precursor for 2 s and 100 Pa of each co-reactant for 10 s. optB88-vdW is close kin to rev-vdW-DF2, and RPBE has no dispersion, which can give a molecule a false barrier to landing. The model has only the film's own surface and buries free carbon only where a quantity says so, so it can miss the decomposition that ends a real window. It assumes that by-products never return, so that an uphill cycle can run, that a dose of Si or B limits itself, and that just one layer of a compound film can react in a cycle, and mixes freely. It also assumes that H and a co-reactant's own species don't crowd the precursor's, though in DFT's layers they do. Many windows rest on that, so a note gives rev-vdW-DF2's value with shared crowding where it differs. Each cycle has its own list of steps, whose choice can change a carbon-bearing precursor's growth hundreds of times, and decide whether there is any. A full layer can jam, since a step's products need their whole size in it, which can give a false lack of growth. Growth can be very sensitive to those sizes: making one residue 7% smaller cut one cycle's a hundredfold, and giving fragments that differ only in H their own sizes, in place of one, moved some onsets by over 200 K, in several functionals alike. Growth counts as the film's where it's near its composition, the precursor doesn't go on depositing with its residues, and no one foreign solid stays favoured, with over one atom a nm² of its foreign elements on the face, through all the doses (in unlimited growth, the precursor's) of the last cycle, or of most of the last ones where they swing. One usually is after some dose, so a real film may be impure. Growth doesn't count as self-limited where a longer dose of the precursor, or of a co-reactant with Al or Zn, was found to raise the deposit steeply, to several layers. All four functionals put every checked deposition from a halide, a carbonyl or RuO4 too far uphill, by about half of its enthalpy's mean size, so a lack of growth, or etching, may be false even where they agree. This model missed our pass mark against published processes (70% of each outcome right, and temperatures within 50 K, better than guessing their median and 75% in order). So did an earlier version, whose cases guided its changes. It ran at its own doses, on flat faces, and is fitted to no case, but wasn't built blind to any. Growth counted, self-limited or not, at any temperature that the paper tried, unless one foreign solid stayed favoured. The figures are rev-vdW-DF2's. Its new cases are too few for a pass. Of 6 processes that grew the metal, it grew it in 3, but all of those are just old cases with one more dose. In 6 that grew an oxide or a nitride, it grew no metal, but nothing else either. For 7 precursors, its temperatures of decomposition were a mean 219 K from the published ones (42% of the absolute temperature; +162 K with its sign), or 120 K (23%; +40 K) if their carbon can become graphite, against 85 K for guessing their median. Many of the published ones are only upper bounds, and one is disputed. On the old cases, which are no test of the changes, it grew the metal in 19 of the 24 that did (RPBE in 4, and rev-vdW-DF2 in 2 if every adsorbate crowds every other), and wrongly in 3 of the 11 that didn't. It was off by 78 K (16%; +58 K) in 18 lowest reported temperatures of growth, against 47 K for guessing, and by 267 K (50%; +255 K) in 8 of decomposition, or 126 K (24%; +37 K) with graphite, against 86 K. Temperatures outside 50 to 650 °C count as those ends, and without graphite 9 of the 15 precursors didn't decompose below 650 °C. Most of the processes that grew the metal burn the ligands of Ru, Rh or Ir, and none confirms the model's growth from a chloride, or of a silicide or an aluminide. The model also missed our pass mark on published processes for Co, Cu, Ni, Pt, W and four nitrides, with no silicide or aluminide among them. They were listed beforehand, but the model was then changed after runs on closely related cycles, and a few weren't calculated. In rev-vdW-DF2 it grew the metal in 13 of 15 that did (7 if every adsorbate crowds every other, and 4 in RPBE), though two of those were only a Cu precursor's own decomposition. The count stayed at 13 until more of nitrogen's steps were added, which made it 14, but that came after these results had been seen, so the gain is no test. It grew the metal in just 2 of 12 more that had been set aside as poorer tests. It grew a conducting nitride in 2 of 10 that did, and only from 450 °C. Of 28 that gave an oxide, another nitride or nothing, it wrongly grew the conductor in 11 (4 with that crowding), and nothing in 14. With O₂ or O₃ as the only co-reactant, all 12 processes of Co, Cu, Ni and W really gave oxides, but it gave the metal in 7. It was off by a mean 122 K (23% of the absolute temperature; +89 K with its sign) in 11 lowest reported temperatures of growth, most of all on the nitrides, against 79 K for guessing their median. In 11 temperatures of decomposition, many only bounds and none on Cu or Ni, it was off by 264 K (51%; +264 K), or 135 K (26%; +84 K) with graphite, against 66 K. Those figures count as 650 °C the 2 that didn't grow below that, and the 7 that didn't decompose (1 with graphite)."], "members": [{"member": "Mo₃Si(110)", "note": "No temperature can be given in rev-vdW-DF2, r²SCAN+rVV10 and RPBE. Any metal from the precursor by itself grows at this compound face's rates, though it would soon cover the face, so such growth may be false. The precursor's carbon has no sink in the model's main runs, so any that stays shuts the face, and limits the growth by assumption. A lack of deposition by the precursor alone, or a window's upper end, is therefore no sign that it's stable. In the other limit, if its carbon can also become graphite with no barrier, which may be too easy, the precursor alone still stops up to 650 °C in rev-vdW-DF2. Other residues, or fragments that don't reach bare C, can still shut the face, so that is no sign of stability either.", "optB88-vdW": 873.0}, {"member": "Mo₅Si₃(110)", "note": "No temperature can be given in RPBE. Any metal from the precursor by itself grows at this compound face's rates, though it would soon cover the face, so such growth may be false. The precursor's carbon has no sink in the model's main runs, so any that stays shuts the face, and limits the growth by assumption. A lack of deposition by the precursor alone, or a window's upper end, is therefore no sign that it's stable. In the other limit, if its carbon can also become graphite with no barrier, which may be too easy, the precursor alone first goes on depositing at 450 °C in rev-vdW-DF2. Only bare C atoms and chains become graphite, so any other fragments can jam the face, and delay that by over 100 K.", "rev-vdW-DF2": 723.0, "r²SCAN+rVV10": 648.0}, {"member": "hexagonal MoSi₂(10-11)", "note": "No temperature can be given in rev-vdW-DF2, r²SCAN+rVV10, optB88-vdW and RPBE. The precursor's carbon has no sink in the model's main runs, so any that stays shuts the face, and limits the growth by assumption. A lack of deposition by the precursor alone, or a window's upper end, is therefore no sign that it's stable. In the other limit, if its carbon can also become graphite with no barrier, which may be too easy, the precursor alone still stops up to 650 °C in rev-vdW-DF2. Other residues, or fragments that don't reach bare C, can still shut the face, so that is no sign of stability either."}, {"member": "tetragonal MoSi₂(110)", "note": "No temperature can be given in RPBE. Any metal from the precursor by itself grows at this compound face's rates, though it would soon cover the face, so such growth may be false. The precursor's carbon has no sink in the model's main runs, so any that stays shuts the face, and limits the growth by assumption. A lack of deposition by the precursor alone, or a window's upper end, is therefore no sign that it's stable. In the other limit, if its carbon can also become graphite with no barrier, which may be too easy, the precursor alone first goes on depositing at 225 °C in rev-vdW-DF2. Only bare C atoms and chains become graphite, so any other fragments can jam the face, and delay that by over 100 K.", "rev-vdW-DF2": 498.0, "r²SCAN+rVV10": 523.0, "optB88-vdW": 498.0}, {"member": "tetragonal MoSi₂(112)", "note": "No temperature can be given in rev-vdW-DF2, r²SCAN+rVV10, optB88-vdW and RPBE. The precursor's carbon has no sink in the model's main runs, so any that stays shuts the face, and limits the growth by assumption. A lack of deposition by the precursor alone, or a window's upper end, is therefore no sign that it's stable. In the other limit, if its carbon can also become graphite with no barrier, which may be too easy, the precursor alone still stops up to 650 °C in rev-vdW-DF2. Other residues, or fragments that don't reach bare C, can still shut the face, so that is no sign of stability either."}]}, {"quantity": "the lowest temperature at which the precursor by itself goes on depositing if its carbon can also become graphite with no barrier, in K", "methods_and_checks": ["Our own mean-field simulations of thermal ALD on one face of the film, every 25 °C from 50 to 650 °C, with rate constants from plane-wave DFT: rev-vdW-DF2's structures and vibrations, and each functional's single points. Doses are 10 Pa of the precursor for 2 s and 100 Pa of each co-reactant for 10 s. optB88-vdW is close kin to rev-vdW-DF2, and RPBE has no dispersion, which can give a molecule a false barrier to landing. The model has only the film's own surface and buries free carbon only where a quantity says so, so it can miss the decomposition that ends a real window. It assumes that by-products never return, so that an uphill cycle can run, that a dose of Si or B limits itself, and that just one layer of a compound film can react in a cycle, and mixes freely. It also assumes that H and a co-reactant's own species don't crowd the precursor's, though in DFT's layers they do. Many windows rest on that, so a note gives rev-vdW-DF2's value with shared crowding where it differs. Each cycle has its own list of steps, whose choice can change a carbon-bearing precursor's growth hundreds of times, and decide whether there is any. A full layer can jam, since a step's products need their whole size in it, which can give a false lack of growth. Growth can be very sensitive to those sizes: making one residue 7% smaller cut one cycle's a hundredfold, and giving fragments that differ only in H their own sizes, in place of one, moved some onsets by over 200 K, in several functionals alike. Growth counts as the film's where it's near its composition, the precursor doesn't go on depositing with its residues, and no one foreign solid stays favoured, with over one atom a nm² of its foreign elements on the face, through all the doses (in unlimited growth, the precursor's) of the last cycle, or of most of the last ones where they swing. One usually is after some dose, so a real film may be impure. Growth doesn't count as self-limited where a longer dose of the precursor, or of a co-reactant with Al or Zn, was found to raise the deposit steeply, to several layers. All four functionals put every checked deposition from a halide, a carbonyl or RuO4 too far uphill, by about half of its enthalpy's mean size, so a lack of growth, or etching, may be false even where they agree. This model missed our pass mark against published processes (70% of each outcome right, and temperatures within 50 K, better than guessing their median and 75% in order). So did an earlier version, whose cases guided its changes. It ran at its own doses, on flat faces, and is fitted to no case, but wasn't built blind to any. Growth counted, self-limited or not, at any temperature that the paper tried, unless one foreign solid stayed favoured. The figures are rev-vdW-DF2's. Its new cases are too few for a pass. Of 6 processes that grew the metal, it grew it in 3, but all of those are just old cases with one more dose. In 6 that grew an oxide or a nitride, it grew no metal, but nothing else either. For 7 precursors, its temperatures of decomposition were a mean 219 K from the published ones (42% of the absolute temperature; +162 K with its sign), or 120 K (23%; +40 K) if their carbon can become graphite, against 85 K for guessing their median. Many of the published ones are only upper bounds, and one is disputed. On the old cases, which are no test of the changes, it grew the metal in 19 of the 24 that did (RPBE in 4, and rev-vdW-DF2 in 2 if every adsorbate crowds every other), and wrongly in 3 of the 11 that didn't. It was off by 78 K (16%; +58 K) in 18 lowest reported temperatures of growth, against 47 K for guessing, and by 267 K (50%; +255 K) in 8 of decomposition, or 126 K (24%; +37 K) with graphite, against 86 K. Temperatures outside 50 to 650 °C count as those ends, and without graphite 9 of the 15 precursors didn't decompose below 650 °C. Most of the processes that grew the metal burn the ligands of Ru, Rh or Ir, and none confirms the model's growth from a chloride, or of a silicide or an aluminide. The model also missed our pass mark on published processes for Co, Cu, Ni, Pt, W and four nitrides, with no silicide or aluminide among them. They were listed beforehand, but the model was then changed after runs on closely related cycles, and a few weren't calculated. In rev-vdW-DF2 it grew the metal in 13 of 15 that did (7 if every adsorbate crowds every other, and 4 in RPBE), though two of those were only a Cu precursor's own decomposition. The count stayed at 13 until more of nitrogen's steps were added, which made it 14, but that came after these results had been seen, so the gain is no test. It grew the metal in just 2 of 12 more that had been set aside as poorer tests. It grew a conducting nitride in 2 of 10 that did, and only from 450 °C. Of 28 that gave an oxide, another nitride or nothing, it wrongly grew the conductor in 11 (4 with that crowding), and nothing in 14. With O₂ or O₃ as the only co-reactant, all 12 processes of Co, Cu, Ni and W really gave oxides, but it gave the metal in 7. It was off by a mean 122 K (23% of the absolute temperature; +89 K with its sign) in 11 lowest reported temperatures of growth, most of all on the nitrides, against 79 K for guessing their median. In 11 temperatures of decomposition, many only bounds and none on Cu or Ni, it was off by 264 K (51%; +264 K), or 135 K (26%; +84 K) with graphite, against 66 K. Those figures count as 650 °C the 2 that didn't grow below that, and the 7 that didn't decompose (1 with graphite)."], "members": [{"member": "Mo₃Si(110)", "note": "No temperature can be given in rev-vdW-DF2, r²SCAN+rVV10 and RPBE. Any metal from the precursor by itself grows at this compound face's rates, though it would soon cover the face, so such growth may be false. The precursor's carbon has no sink in the model's main runs, so any that stays shuts the face, and limits the growth by assumption. A lack of deposition by the precursor alone, or a window's upper end, is therefore no sign that it's stable. In the other limit, if its carbon can also become graphite with no barrier, which may be too easy, the precursor alone still stops up to 650 °C in rev-vdW-DF2. Other residues, or fragments that don't reach bare C, can still shut the face, so that is no sign of stability either.", "optB88-vdW": 873.0}, {"member": "Mo₅Si₃(110)", "note": "No temperature can be given in RPBE. Any metal from the precursor by itself grows at this compound face's rates, though it would soon cover the face, so such growth may be false. The precursor's carbon has no sink in the model's main runs, so any that stays shuts the face, and limits the growth by assumption. A lack of deposition by the precursor alone, or a window's upper end, is therefore no sign that it's stable. In the other limit, if its carbon can also become graphite with no barrier, which may be too easy, the precursor alone first goes on depositing at 450 °C in rev-vdW-DF2. Only bare C atoms and chains become graphite, so any other fragments can jam the face, and delay that by over 100 K.", "rev-vdW-DF2": 723.0, "r²SCAN+rVV10": 648.0}, {"member": "hexagonal MoSi₂(10-11)", "note": "No temperature can be given in rev-vdW-DF2, r²SCAN+rVV10, optB88-vdW and RPBE. The precursor's carbon has no sink in the model's main runs, so any that stays shuts the face, and limits the growth by assumption. A lack of deposition by the precursor alone, or a window's upper end, is therefore no sign that it's stable. In the other limit, if its carbon can also become graphite with no barrier, which may be too easy, the precursor alone still stops up to 650 °C in rev-vdW-DF2. Other residues, or fragments that don't reach bare C, can still shut the face, so that is no sign of stability either."}, {"member": "tetragonal MoSi₂(110)", "note": "No temperature can be given in RPBE. Any metal from the precursor by itself grows at this compound face's rates, though it would soon cover the face, so such growth may be false. The precursor's carbon has no sink in the model's main runs, so any that stays shuts the face, and limits the growth by assumption. A lack of deposition by the precursor alone, or a window's upper end, is therefore no sign that it's stable. In the other limit, if its carbon can also become graphite with no barrier, which may be too easy, the precursor alone first goes on depositing at 225 °C in rev-vdW-DF2. Only bare C atoms and chains become graphite, so any other fragments can jam the face, and delay that by over 100 K.", "rev-vdW-DF2": 498.0, "r²SCAN+rVV10": 523.0, "optB88-vdW": 498.0}, {"member": "tetragonal MoSi₂(112)", "note": "No temperature can be given in rev-vdW-DF2, r²SCAN+rVV10, optB88-vdW and RPBE. The precursor's carbon has no sink in the model's main runs, so any that stays shuts the face, and limits the growth by assumption. A lack of deposition by the precursor alone, or a window's upper end, is therefore no sign that it's stable. In the other limit, if its carbon can also become graphite with no barrier, which may be too easy, the precursor alone still stops up to 650 °C in rev-vdW-DF2. Other residues, or fragments that don't reach bare C, can still shut the face, so that is no sign of stability either."}]}, {"quantity": "the width of the film's window of self-limited growth up to 400 °C, in K (25 for each temperature in it)", "methods_and_checks": ["Our own mean-field simulations of thermal ALD on one face of the film, every 25 °C from 50 to 650 °C, with rate constants from plane-wave DFT: rev-vdW-DF2's structures and vibrations, and each functional's single points. Doses are 10 Pa of the precursor for 2 s and 100 Pa of each co-reactant for 10 s. optB88-vdW is close kin to rev-vdW-DF2, and RPBE has no dispersion, which can give a molecule a false barrier to landing. The model has only the film's own surface and buries free carbon only where a quantity says so, so it can miss the decomposition that ends a real window. It assumes that by-products never return, so that an uphill cycle can run, that a dose of Si or B limits itself, and that just one layer of a compound film can react in a cycle, and mixes freely. It also assumes that H and a co-reactant's own species don't crowd the precursor's, though in DFT's layers they do. Many windows rest on that, so a note gives rev-vdW-DF2's value with shared crowding where it differs. Each cycle has its own list of steps, whose choice can change a carbon-bearing precursor's growth hundreds of times, and decide whether there is any. A full layer can jam, since a step's products need their whole size in it, which can give a false lack of growth. Growth can be very sensitive to those sizes: making one residue 7% smaller cut one cycle's a hundredfold, and giving fragments that differ only in H their own sizes, in place of one, moved some onsets by over 200 K, in several functionals alike. Growth counts as the film's where it's near its composition, the precursor doesn't go on depositing with its residues, and no one foreign solid stays favoured, with over one atom a nm² of its foreign elements on the face, through all the doses (in unlimited growth, the precursor's) of the last cycle, or of most of the last ones where they swing. One usually is after some dose, so a real film may be impure. Growth doesn't count as self-limited where a longer dose of the precursor, or of a co-reactant with Al or Zn, was found to raise the deposit steeply, to several layers. All four functionals put every checked deposition from a halide, a carbonyl or RuO4 too far uphill, by about half of its enthalpy's mean size, so a lack of growth, or etching, may be false even where they agree. This model missed our pass mark against published processes (70% of each outcome right, and temperatures within 50 K, better than guessing their median and 75% in order). So did an earlier version, whose cases guided its changes. It ran at its own doses, on flat faces, and is fitted to no case, but wasn't built blind to any. Growth counted, self-limited or not, at any temperature that the paper tried, unless one foreign solid stayed favoured. The figures are rev-vdW-DF2's. Its new cases are too few for a pass. Of 6 processes that grew the metal, it grew it in 3, but all of those are just old cases with one more dose. In 6 that grew an oxide or a nitride, it grew no metal, but nothing else either. For 7 precursors, its temperatures of decomposition were a mean 219 K from the published ones (42% of the absolute temperature; +162 K with its sign), or 120 K (23%; +40 K) if their carbon can become graphite, against 85 K for guessing their median. Many of the published ones are only upper bounds, and one is disputed. On the old cases, which are no test of the changes, it grew the metal in 19 of the 24 that did (RPBE in 4, and rev-vdW-DF2 in 2 if every adsorbate crowds every other), and wrongly in 3 of the 11 that didn't. It was off by 78 K (16%; +58 K) in 18 lowest reported temperatures of growth, against 47 K for guessing, and by 267 K (50%; +255 K) in 8 of decomposition, or 126 K (24%; +37 K) with graphite, against 86 K. Temperatures outside 50 to 650 °C count as those ends, and without graphite 9 of the 15 precursors didn't decompose below 650 °C. Most of the processes that grew the metal burn the ligands of Ru, Rh or Ir, and none confirms the model's growth from a chloride, or of a silicide or an aluminide. The model also missed our pass mark on published processes for Co, Cu, Ni, Pt, W and four nitrides, with no silicide or aluminide among them. They were listed beforehand, but the model was then changed after runs on closely related cycles, and a few weren't calculated. In rev-vdW-DF2 it grew the metal in 13 of 15 that did (7 if every adsorbate crowds every other, and 4 in RPBE), though two of those were only a Cu precursor's own decomposition. The count stayed at 13 until more of nitrogen's steps were added, which made it 14, but that came after these results had been seen, so the gain is no test. It grew the metal in just 2 of 12 more that had been set aside as poorer tests. It grew a conducting nitride in 2 of 10 that did, and only from 450 °C. Of 28 that gave an oxide, another nitride or nothing, it wrongly grew the conductor in 11 (4 with that crowding), and nothing in 14. With O₂ or O₃ as the only co-reactant, all 12 processes of Co, Cu, Ni and W really gave oxides, but it gave the metal in 7. It was off by a mean 122 K (23% of the absolute temperature; +89 K with its sign) in 11 lowest reported temperatures of growth, most of all on the nitrides, against 79 K for guessing their median. In 11 temperatures of decomposition, many only bounds and none on Cu or Ni, it was off by 264 K (51%; +264 K), or 135 K (26%; +84 K) with graphite, against 66 K. Those figures count as 650 °C the 2 that didn't grow below that, and the 7 that didn't decompose (1 with graphite)."], "members": [{"member": "Mo₃Si(110)", "note": "Any metal from the precursor by itself grows at this compound face's rates, though it would soon cover the face, so such growth may be false. The precursor's carbon has no sink in the model's main runs, so any that stays shuts the face, and limits the growth by assumption. A lack of deposition by the precursor alone, or a window's upper end, is therefore no sign that it's stable. In the other limit, if its carbon can also become graphite with no barrier, which may be too easy, the precursor alone still stops up to 650 °C in rev-vdW-DF2. Other residues, or fragments that don't reach bare C, can still shut the face, so that is no sign of stability either.", "rev-vdW-DF2": 0.0, "r²SCAN+rVV10": 0.0, "optB88-vdW": 0.0, "RPBE": 0.0}, {"member": "Mo₅Si₃(110)", "note": "Any metal from the precursor by itself grows at this compound face's rates, though it would soon cover the face, so such growth may be false. The precursor's carbon has no sink in the model's main runs, so any that stays shuts the face, and limits the growth by assumption. A lack of deposition by the precursor alone, or a window's upper end, is therefore no sign that it's stable. In the other limit, if its carbon can also become graphite with no barrier, which may be too easy, the precursor alone first goes on depositing at 450 °C in rev-vdW-DF2. Only bare C atoms and chains become graphite, so any other fragments can jam the face, and delay that by over 100 K. ", "rev-vdW-DF2": 0.0, "r²SCAN+rVV10": 0.0, "optB88-vdW": 0.0, "RPBE": 0.0}, {"member": "hexagonal MoSi₂(10-11)", "note": "The precursor's carbon has no sink in the model's main runs, so any that stays shuts the face, and limits the growth by assumption. A lack of deposition by the precursor alone, or a window's upper end, is therefore no sign that it's stable. In the other limit, if its carbon can also become graphite with no barrier, which may be too easy, the precursor alone still stops up to 650 °C in rev-vdW-DF2. Other residues, or fragments that don't reach bare C, can still shut the face, so that is no sign of stability either.", "rev-vdW-DF2": 0.0, "r²SCAN+rVV10": 0.0, "optB88-vdW": 0.0, "RPBE": 0.0}, {"member": "tetragonal MoSi₂(110)", "note": "Any metal from the precursor by itself grows at this compound face's rates, though it would soon cover the face, so such growth may be false. The precursor's carbon has no sink in the model's main runs, so any that stays shuts the face, and limits the growth by assumption. A lack of deposition by the precursor alone, or a window's upper end, is therefore no sign that it's stable. In the other limit, if its carbon can also become graphite with no barrier, which may be too easy, the precursor alone first goes on depositing at 225 °C in rev-vdW-DF2. Only bare C atoms and chains become graphite, so any other fragments can jam the face, and delay that by over 100 K. Growth counts as self-limited at 400 °C in r²SCAN+rVV10, though it's unlimited at a lower temperature. Only thresholds tell the two apart, so it may still rise in step with the dose. In rev-vdW-DF2 at 400 °C a dose converts or removes nearly all of the main solid in the one layer within reach, so with a deeper reach it might go on.", "rev-vdW-DF2": 0.0, "r²SCAN+rVV10": 0.0, "optB88-vdW": 0.0, "RPBE": 0.0}, {"member": "tetragonal MoSi₂(112)", "note": "The precursor's carbon has no sink in the model's main runs, so any that stays shuts the face, and limits the growth by assumption. A lack of deposition by the precursor alone, or a window's upper end, is therefore no sign that it's stable. In the other limit, if its carbon can also become graphite with no barrier, which may be too easy, the precursor alone still stops up to 650 °C in rev-vdW-DF2. Other residues, or fragments that don't reach bare C, can still shut the face, so that is no sign of stability either. Near or below the simulated amounts of Si*, DFT's layers rebuild the face or react, so their saturation is unsure, and a real face may go on reacting.", "rev-vdW-DF2": 0.0, "r²SCAN+rVV10": 0.0, "optB88-vdW": 0.0, "RPBE": 0.0}], "agreement": {"margin": 25.0, "all methods but RPBE": {"on_each_member's_sign": {"agree": 0, "disagree": 0, "too_close_to_tell": 5}, "on_each_pair's_order": {"agree": 0, "disagree": 0, "too_close_to_tell": 10}}, "all methods": {"on_each_member's_sign": {"agree": 0, "disagree": 0, "too_close_to_tell": 5}, "on_each_pair's_order": {"agree": 0, "disagree": 0, "too_close_to_tell": 10}}, "r²SCAN+rVV10 against rev-vdW-DF2": {"on_each_member's_sign": {"agree": 0, "disagree": 0, "too_close_to_tell": 5}, "on_each_pair's_order": {"agree": 0, "disagree": 0, "too_close_to_tell": 10}, "mean_difference": 0.0, "mean_absolute_difference_as_percent_of_the_mean_size": null, "mean_absolute_difference_in_changes_between_members_as_percent_of_their_mean_size": null}, "optB88-vdW against rev-vdW-DF2": {"on_each_member's_sign": {"agree": 0, "disagree": 0, "too_close_to_tell": 5}, "on_each_pair's_order": {"agree": 0, "disagree": 0, "too_close_to_tell": 10}, "mean_difference": 0.0, "mean_absolute_difference_as_percent_of_the_mean_size": null, "mean_absolute_difference_in_changes_between_members_as_percent_of_their_mean_size": null}, "RPBE against rev-vdW-DF2": {"on_each_member's_sign": {"agree": 0, "disagree": 0, "too_close_to_tell": 5}, "on_each_pair's_order": {"agree": 0, "disagree": 0, "too_close_to_tell": 10}, "mean_difference": 0.0, "mean_absolute_difference_as_percent_of_the_mean_size": null, "mean_absolute_difference_in_changes_between_members_as_percent_of_their_mean_size": null}}}]}